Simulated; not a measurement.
{"formula": "BiFeSe", "space_group": "Pbca", "property": "magnetic ground state among collinear orders", "method": {"name": "r²SCAN", "program": "dft", "known_error": "On metals of V to Ni other than oxides and halides in our tests, it told rightly whether a magnet has a net moment or is an antiferromagnet in 82 of 96, made strong magnets' net moments 14% too large on average, and gave moments to 13 of 22 that have no magnetic order. Its competing phases and elements may have used any of our builds. Put on one zero, their energies agreed within 0.13 meV per atom in nine of ten, but about one magnetic run in fifty ended in another state."}, "notes": ["The moments are spins alone, and a site's is that within a sphere whose radius is about 0.4 of its atom's shortest bond.", "The values with spin–orbit coupling rest on a further run, with no atom moved and the spins started along c. All the others leave it out.", "Plain r²SCAN's moments in the antiferromagnetic metals that we tested were about right where the measured ones are large, but 1 to 2 μB too high where those are about 2 μB or less. Plain r²SCAN also gives moments, small or large, to many metals that have no magnetic order."], "caution": "Some of these results are doubtful; see the notes after them.", "values": {"magnetic_order": "antiferromagnetic", "kind_of_order_is_decided_in_this_method": true, "net_moment_μB_per_formula_unit": 0.0, "site_moments_μB": {"Fe": [2.94, -2.94], "Bi": [0.11, -0.11]}, "with_spin_orbit": {"sizes_of_spin_moments_μB": {"Fe": 2.97}}, "without_it_on_the_same_k_points": {"sizes_of_spin_moments_μB": {"Fe": 2.94}}, "list_of_orders": [{"order": "the ground state's order (spins opposed in all of the Fe–Fe pairs at 4.11 Å, all at 4.13 Å and none at 4.51 Å)", "energy_meV_per_magnetic_atom": -26}, {"order": "spins opposed in 3/4 of the Fe–Fe pairs at 4.11 Å, 3/4 at 4.13 Å and 1/4 at 4.51 Å", "energy_meV_per_magnetic_atom": -6.9}, {"order": "spins opposed in half of the Fe–Fe pairs at 4.11 Å, half at 4.13 Å and half at 4.51 Å", "energy_meV_per_magnetic_atom": -4.6}, {"order": "parallel spins", "energy_meV_per_magnetic_atom": 0}]}, "structure": {"cell": {"a": 6.531, "b": 6.537, "c": 12.654}, "sites": [["Fe", "8c", -0.0195, 0.1865, 0.1498], ["Bi", "8c", 0.1406, 0.6833, 0.5654], ["Se", "8c", 0.1248, 0.0547, 0.3188]], "relaxed_in": "r²SCAN", "starting_structure": "a guess, made by putting other elements into a known structure and scaling its cell"}, "ground_state": {"method": "r²SCAN", "program": "dft", "energy_above_hull_meV_per_atom": 240}, "notes_on_the_results": {"notes": ["By their coarse meshes of k-points, the list's energies can be several meV off.", "Another structure of this formula, one built by analogy with a form of FeSbSe, in space group P2_1/c, lies 26 meV per atom below the crystal.", "Spins are opposed in all of the Fe–Fe pairs at 4.14 Å and in none at 4.44 Å. The spins form (001) layers 2.5 to 3.8 Å apart, two up and two down.", "This is the lowest state found from 39 collinear starts. The list's distances and energies, per Fe, are from rougher runs with fewer k-points, on the structure relaxed from parallel spins. With the two compared states relaxed and with the full k-points, this state lies 31 meV per Fe below parallel spins. The list leaves out further states, from +2.1 up."]}}